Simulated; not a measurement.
{"formula": "TlPTeO5", "space_group": "P-1", "property": "phonon spectrum", "method": {"name": "harmonic phonons by finite displacements in r²SCAN", "program": "The DFT code for the forces and phonopy 4.13 for the interpolation, with our own scripts for the force constants and sums", "known_error": "In our tests of r²SCAN on insulators without moments, the highest optical frequency at Γ, without any longitudinal shift, was typically 1.3% from the measured one (91 crystals) and the entropy at 298 K 1.2% (62), with nine in ten within about 6 and 4%, but one soft polar mode was 30% too low."}, "notes": ["The force constants are from frozen waves at 8 distinct wavevectors, on a superlattice that is at least 13 Å across.", "The LO–TO splitting is from Born charges and ε∞ found by perturbation theory with r²SCAN.", "The optical frequencies at Γ are without the shift of the longitudinal modes.", "The sums over the modes are given whether or not the crystal survives to each temperature, and leave out anharmonicity and thermal expansion.", "An instability between the calculated wavevectors could be missed, as could a weak one to a uniform strain.", "The Debye temperature is that of a Debye spectrum with the same mean frequency, and can lie far from the usual one, which rests on the sound waves.", "Wavevectors q are in the reciprocal axes of the conventional cell.", "The vibrations are calculated without spin–orbit coupling, which can shift them with such heavy atoms.", "The remaining notes are on the crystal's structure and ground state.", "The gap in r²SCAN is typically 20 to 30% too narrow, by our tests."], "caution": "Some of these results are doubtful; see the notes after them.", "structure": {"cell": {"a": 6.541, "b": 6.898, "c": 7.413, "alpha": 115.97, "beta": 101.5, "gamma": 106.4}, "sites": [["Tl", "2i", 0.1489, 0.3199, 0.332], ["P", "2i", 0.1453, 0.3304, 0.8179], ["Te", "2i", 0.433, 0.8506, 0.245], ["O", "2i", 0.0912, 0.8155, 0.1949], ["O", "2i", 0.1424, 0.4873, 0.7274], ["O", "2i", 0.2366, 0.1434, 0.7039], ["O", "2i", 0.3037, 0.4838, 0.0655], ["O", "2i", 0.4343, 0.8003, 0.4775]], "relaxed_in": "r²SCAN", "starting_structure": "a guess, made by putting other elements into another crystal's structure, and relaxing or resizing it with learned potentials"}, "values": {"has_imaginary_modes": false, "highest_frequency_cm-1": 1162, "optical_frequencies_at_gamma_cm-1": [35, 42, 46, 56, 57, 69, 90, 106, 131, 139, 143, 153, 154, 169, 172, 194, 200, 225, 251, 280, 283, 299, 300, 375, 376, 393, 411, 449, 491, 518, 546, 552, 574, 577, 588, 657, 674, 893, 906, 907, 914, 974, 981, 1114, 1119], "highest_longitudinal_frequency_at_gamma_cm-1": 1162, "frequencies_at_zone_boundary_cm-1": {"q = (1/2, 1/2, 1/2)": [21, 30, 40, 47, 48, 57, 67, 77, 82, 98, 101, 119, 128, 154, 157, 172, 173, 189, 228, 231, 246, 258, 271, 314, 344, 344, 368, 372, 403, 435, 440, 484, 530, 542, 562, 566, 584, 591, 663, 672, 894, 896, 940, 943, 1000, 1035, 1107, 1133], "q = (1/2, 1/2, 0)": [23, 24, 38, 39, 44, 50, 72, 75, 80, 102, 106, 123, 131, 135, 151, 167, 171, 181, 226, 235, 243, 265, 272, 299, 322, 349, 380, 380, 412, 420, 448, 491, 532, 539, 558, 570, 590, 592, 657, 672, 891, 896, 939, 944, 1000, 1040, 1108, 1119], "q = (0, 1/2, 1/2)": [24, 30, 34, 40, 41, 44, 64, 73, 74, 93, 104, 126, 131, 146, 158, 166, 169, 185, 197, 201, 231, 251, 281, 286, 300, 300, 373, 375, 378, 411, 458, 493, 518, 550, 553, 578, 580, 587, 671, 675, 897, 906, 907, 915, 974, 982, 1126, 1158], "q = (1/2, 0, 1/2)": [25, 33, 42, 42, 46, 57, 70, 72, 80, 99, 101, 125, 129, 147, 162, 170, 173, 201, 227, 234, 246, 261, 271, 302, 324, 352, 373, 379, 403, 422, 442, 487, 532, 544, 559, 574, 585, 593, 660, 674, 891, 902, 938, 942, 1005, 1040, 1109, 1119], "q = (1/2, 0, 0)": [26, 29, 38, 39, 41, 54, 72, 79, 84, 99, 101, 121, 126, 151, 156, 162, 180, 181, 217, 231, 242, 258, 271, 312, 347, 348, 372, 385, 408, 435, 435, 490, 529, 542, 562, 562, 586, 594, 656, 673, 891, 897, 940, 950, 996, 1053, 1106, 1113], "q = (0, 1/2, 0)": [28, 31, 35, 41, 49, 55, 66, 67, 75, 78, 111, 118, 123, 128, 148, 154, 160, 183, 198, 214, 232, 244, 270, 278, 312, 314, 376, 388, 414, 442, 461, 480, 518, 546, 570, 571, 573, 602, 673, 673, 886, 900, 913, 935, 974, 1002, 1129, 1131], "q = (0, 0, 1/2)": [29, 33, 34, 37, 49, 56, 66, 71, 79, 80, 111, 126, 130, 132, 154, 161, 168, 193, 193, 213, 232, 244, 277, 281, 312, 316, 367, 387, 424, 438, 439, 480, 518, 551, 570, 576, 576, 591, 674, 684, 886, 900, 913, 947, 972, 1026, 1116, 1129]}, "dispersion_cm-1": {"(ζ, 0, 0)": {"ζ = 0": [0, 0, 0, 35, 42, 49, 56, 57, 69, 90, 106, 131, 141, 143, 154, 155, 169, 172, 194, 222, 236, 251, 280, 296, 299, 356, 376, 382, 411, 432, 450, 491, 518, 546, 556, 574, 581, 588, 660, 674, 893, 906, 914, 967, 974, 1041, 1114, 1119], "ζ = 1/4*": [11, 30, 35, 38, 40, 53, 65, 72, 85, 99, 109, 117, 129, 145, 153, 161, 173, 178, 210, 226, 239, 257, 270, 304, 320, 356, 374, 380, 416, 426, 447, 490, 522, 545, 558, 568, 583, 592, 658, 674, 893, 900, 925, 959, 987, 1048, 1110, 1117], "ζ = 1/2": [26, 29, 38, 39, 41, 54, 72, 79, 84, 99, 101, 121, 126, 151, 156, 162, 180, 181, 217, 231, 242, 258, 271, 312, 347, 348, 372, 385, 408, 435, 435, 490, 529, 542, 562, 562, 586, 594, 656, 673, 891, 897, 940, 950, 996, 1053, 1106, 1113]}, "(0, ζ, 0)": {"ζ = 0": [0, 0, 0, 35, 42, 47, 56, 57, 80, 90, 106, 131, 139, 143, 154, 163, 172, 175, 194, 201, 235, 251, 280, 296, 299, 300, 376, 389, 411, 445, 460, 491, 519, 546, 552, 574, 588, 607, 662, 674, 893, 906, 907, 933, 974, 1007, 1119, 1135], "ζ = 1/4*": [15, 21, 35, 38, 41, 51, 57, 67, 74, 88, 100, 124, 133, 141, 148, 159, 164, 180, 197, 208, 230, 251, 271, 284, 308, 312, 377, 387, 414, 446, 451, 492, 519, 546, 556, 572, 583, 605, 666, 675, 889, 902, 911, 935, 975, 1004, 1124, 1133], "ζ = 1/2": [28, 31, 35, 41, 49, 55, 66, 67, 75, 78, 111, 118, 123, 128, 148, 154, 160, 183, 198, 214, 232, 244, 270, 278, 312, 314, 376, 388, 414, 442, 461, 480, 518, 546, 570, 571, 573, 602, 673, 673, 886, 900, 913, 935, 974, 1002, 1129, 1131]}, "(0, 0, ζ)": {"ζ = 0": [0, 0, 0, 35, 42, 46, 56, 58, 69, 90, 106, 131, 139, 143, 154, 164, 172, 193, 194, 206, 230, 251, 280, 294, 299, 302, 376, 387, 411, 432, 453, 491, 522, 546, 553, 574, 585, 588, 674, 693, 893, 906, 907, 944, 974, 1017, 1119, 1124], "ζ = 1/4*": [20, 23, 35, 38, 43, 51, 59, 63, 74, 89, 104, 130, 133, 142, 155, 165, 176, 184, 194, 207, 227, 251, 274, 286, 306, 313, 373, 386, 420, 428, 448, 488, 520, 549, 557, 575, 584, 591, 674, 688, 889, 902, 911, 946, 973, 1022, 1117, 1127], "ζ = 1/2": [29, 33, 34, 37, 49, 56, 66, 71, 79, 80, 111, 126, 130, 132, 154, 161, 168, 193, 193, 213, 232, 244, 277, 281, 312, 316, 367, 387, 424, 438, 439, 480, 518, 551, 570, 576, 576, 591, 674, 684, 886, 900, 913, 947, 972, 1026, 1116, 1129]}}, "density_of_states": {"bin_width_cm-1": 100, "percent_of_modes": [21, 17, 11, 10, 8, 12, 4, 0, 3, 8, 2, 4]}, "mean_frequency_cm-1": 396, "mean_frequency_by_element_cm-1": {"Tl": 46, "P": 623, "Te": 176, "O": 465}, "debye_temperature_of_the_mean_frequency_K": 760, "widest_gap_cm-1": 190, "branch_groups": [{"branches": 31, "range_cm-1": [0, 461], "kinetic_energy_percent": {"O": 56, "Tl": 19, "Te": 18}}, {"branches": 1, "range_cm-1": [479, 493], "kinetic_energy_percent": {"O": 93}}, {"branches": 1, "range_cm-1": [517, 532], "kinetic_energy_percent": {"O": 67, "P": 32}}, {"branches": 5, "range_cm-1": [539, 607], "kinetic_energy_percent": {"O": 77, "P": 22}}, {"branches": 2, "range_cm-1": [655, 693], "kinetic_energy_percent": {"O": 90}}, {"branches": 6, "range_cm-1": [883, 1053], "kinetic_energy_percent": {"O": 72, "P": 28}}, {"branches": 2, "range_cm-1": [1105, 1162], "kinetic_energy_percent": {"O": 57, "P": 43}}], "zero_point_energy_meV_per_atom": 73.7, "vibrational_free_energy_meV_per_atom": {"50 K": 73, "100 K": 69, "200 K": 55, "298 K": 33, "600 K": -67, "1000 K": -254}, "vibrational_entropy_J_per_K_mol_atoms": {"50 K": 4.3, "100 K": 9.5, "200 K": 17.9, "298 K": 24.4, "600 K": 38.7, "1000 K": 50.6}, "isochoric_heat_capacity_J_per_K_mol_atoms": {"50 K": 5.5, "100 K": 9.6, "200 K": 14.8, "298 K": 18.0, "600 K": 22.4, "1000 K": 23.9}, "isochoric_specific_heat_at_298_K_J_per_g_K": 0.326, "mean_on_site_force_constant_N_per_m": {"Tl": 35, "P": 949, "Te": 376, "O": 287}, "rms_displacement_along_one_axis_at_298_K_Å": null, "rms_displacement_along_one_axis_at_0_K_Å": null, "rms_displacement_by_axis_at_298_K_Å": null}, "ground_state": {"method": "r²SCAN", "program": "dft", "energy_above_hull_meV_per_atom": 0, "magnetic_order": "none"}, "notes_on_the_results": {"notes": ["No mode is imaginary at the wavevectors that were calculated. Between them the interpolation dips to 9i cm⁻¹ in a few modes, which is probably its own error. Calculated directly at q = (1/8, 1/8, 0), where it gave 4i, the lowest mode is 15 cm⁻¹.", "The zone's boundary is listed only where a wave doubles the cell. The softest mode there has 74% of its kinetic energy on Tl, 14% on Te and 11% on O. Tl moves furthest.", "The displacements are unsettled and may be far off, and the sums at 50 to 200 K are less sure than the rest, since they rest on the longest waves, which the interpolation makes too soft.", "The dispersion's lines are in the reciprocal axes of the conventional cell, and run from Γ up to the wave that doubles the primitive cell. A point with * is interpolated, which is least sure for the lowest branches, and can make a real mode imaginary. At ζ = 0 the longitudinal modes have their shift for that direction. Here the interpolation may well make the lowest modes too soft."]}, "run_times": {"this_property": ["r²SCAN single point, 50 runs (16 atoms): from 7 s (48 k-points) to 16 s (4×4×4 k-mesh) on 4 vCPUs (AMD EPYC), summing to 11 min.", "r²SCAN single point, 192 runs: from 9 s (32 atoms, 32 k-points) to 2.8 min (128 atoms, 6 k-points) on 16 vCPUs, summing to 63 min.", "r²SCAN DFPT permittivity and Born charges with their ground state (16 atoms, 36 k-points, further k-points of its own for the field's response): 34 s on 16 vCPUs (Intel Xeon).", "phonopy, phonon spectrum and thermal properties from given force constants (16 atoms): 7 s on 4 vCPUs (AMD EPYC).", "phonopy, phonon density of states from given force constants (16 atoms): 4 s on 4 vCPUs (AMD EPYC).", "phonopy, phonon dispersion from given force constants (16 atoms): 1 s on 4 vCPUs (AMD EPYC).", "Together these used 18 vCPU-hours."]}}